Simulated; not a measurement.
{"formula": "FeIrTe4", "space_group": "P2_1/c", "property": "magnetic ground state among collinear orders", "method": {"name": "r²SCAN", "program": "dft", "known_error": "On metals of V to Ni other than oxides and halides in our tests, it told rightly whether a magnet has a net moment or is an antiferromagnet in 82 of 96, made strong magnets' net moments 14% too large on average, and gave moments to 13 of 22 that have no magnetic order. Its competing phases and elements may have used any of our builds. Put on one zero, their energies agreed within 0.13 meV per atom in nine of ten, but about one magnetic run in fifty ended in another state."}, "notes": ["The moments are spins alone, and a site's is that within a sphere whose radius is about 0.4 of its atom's shortest bond.", "The values with spin–orbit coupling rest on a further run, with no atom moved and the spins started along c. All the others leave it out.", "The polarisation is averaged over about 0.1 eV.", "Moments that are too large can reverse the polarisation's sign, as they do in iron.", "In our tests r²SCAN made most magnetic metals' net moments too large, a few by over half. A weak moment can be several times too large, and even a large one may not be real."], "caution": "Some of these results are doubtful; see the notes after them.", "structure": {"cell": {"a": 6.576, "b": 6.509, "c": 6.516, "beta": 91.31}, "sites": [["Ir", "2a", 0, 0, 0], ["Fe", "2d", 0.5, 0, 0.5], ["Te", "4e", 0.1277, 0.1301, 0.6337], ["Te", "4e", 0.3708, 0.627, 0.6258]], "relaxed_in": "r²SCAN", "starting_structure": "a guess, made by putting other elements into a structure that a learned potential had relaxed, and scaling its cell"}, "values": {"magnetic_order": "ferromagnetic", "kind_of_order_is_decided_in_this_method": false, "net_moment_μB_per_formula_unit": 2.85, "magnetisation_T": 0.24, "site_moments_μB": {"Ir": 0.07, "Fe": 2.83}, "spin_polarisation_at_fermi_level_percent": 34, "with_spin_orbit": {"sizes_of_spin_moments_μB": {"Fe": 2.83}, "net_spin_moment_μB_per_formula_unit": 2.84}, "without_it_on_the_same_k_points": {"sizes_of_spin_moments_μB": {"Fe": 2.83}, "net_spin_moment_μB_per_formula_unit": 2.85}, "list_of_orders": [{"order": "parallel spins", "energy_meV_per_magnetic_atom": 0}, {"order": "spins opposed in all of the Fe–Fe pairs at 4.61 Å and all at 6.58 Å", "energy_meV_per_magnetic_atom": 1.9}, {"order": "spins opposed in all of the Fe–Fe pairs at 4.61 Å and none at 6.58 Å", "energy_meV_per_magnetic_atom": 2.0}, {"order": "spins opposed in none of the Fe–Fe pairs at 4.61 Å and all at 6.58 Å", "energy_meV_per_magnetic_atom": 10.2}]}, "ground_state": {"method": "r²SCAN", "program": "dft", "energy_above_hull_meV_per_atom": 60}, "notes_on_the_results": {"notes": ["By their coarse meshes of k-points, the list's energies can be several meV off.", "The magnetic order is undecided, since the lowest states are too close to rank with confidence. One of them has opposed spins and no net moment, and the values are for another.", "This is the lowest state found from 22 collinear starts. The list's distances and energies, per Fe, are from rougher runs with fewer k-points, on one structure close to the final one. The list leaves out further states, from +31 up."]}}